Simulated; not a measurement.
{"material": "amorphous Si₁₇As₁₁Se₇₂", "family": "chalcogenide glasses", "design": {"Ge": 0, "As": 11, "Sb": 0, "Si": 17, "Ga": 0, "chalcogens": {"Se": 100}}, "nominal_atomic_percent": {"Si": 17, "As": 11, "Se": 72.0}, "method": "One small cell of this glass, which a learned potential quenched from the melt. r²SCAN-D3 in the DFT code relaxed the atoms without spin, in a cell whose volume the potential had set, and HSE06 was run on the result. A gap lies between a cell's highest filled and lowest empty levels at Γ. The gap without tail states leaves about four orbitals per hundred atoms out of each band. The formation energy is from the elements' crystals, with no correction. The quench is many orders of magnitude faster than any real melt's, and the glass has no hydrogen or pores, so a deposited film may be denser or lighter. This composition may crystallise or unmix when it is really melted. In tests r²SCAN-D3 lowered the potential's resting cells by 20 to 75 meV/atom, so the potential's structures are approximate.", "check_against_measurements": "None of these values has been checked against measurements.", "atoms_in_the_cell": {"As": 10, "Se": 58, "Si": 13}, "shows_crystalline_order": false, "formation_energy_ev_per_atom": -0.203, "r2scan_gap_ev": 1.623, "r2scan_gap_without_tail_states_ev": 2.076, "hse06_gap_ev": 2.252, "hse06_gap_without_tail_states_ev": 2.685, "relaxation": {"converged": true, "steps": 17, "energy_change_ev": -1.633, "largest_force_left_ev_per_angstrom": 0.052}, "structure_from_the_learned_potential": {"cubic_cell_side_angstrom": 13.758, "positions_angstrom": {"As": [[7.919, 3.396, 0.988], [0.516, 7.377, 6.385], [3.427, 7.06, 3.723], [3.286, 2.653, 8.115], [7.227, 0.603, 3.069], [12.79, 2.507, 1.097], [2.469, 0.438, 2.724], [12.603, 10.515, 7.513], [6.381, 4.09, 8.955], [8.482, 11.804, 9.157]], "Se": [[9.88, 12.606, 7.342], [1.098, 13.06, 4.402], [8.982, 1.135, 10.11], [5.038, 2.226, 9.72], [3.132, 9.471, 3.74], [11.496, 8.452, 8.183], [2.633, 0.326, 7.745], [10.032, 2.403, 6.778], [1.174, 13.223, 11.64], [10.858, 1.704, 13.619], [0.696, 9.789, 6.101], [7.922, 13.416, 0.94], [7.961, 5.054, 5.805], [8.162, 5.608, 2.012], [9.015, 5.91, 7.751], [8.291, 9.559, 1.784], [6.582, 4.269, 12.894], [1.559, 4.228, 2.611], [3.997, 11.932, 0.361], [13.212, 4.297, 13.278], [8.337, 7.436, 12.44], [5.704, 7.27, 4.58], [10.305, 11.962, 4.083], [10.535, 10.253, 12.473], [9.603, 3.4, 10.49], [8.06, 9.596, 8.16], [2.356, 1.116, 12.809], [5.235, 7.554, 0.795], [9.446, 1.61, 3.422], [1.519, 3.162, 9.665], [4.611, 5.75, 8.914], [4.49, 0.134, 12.936], [11.668, 3.82, 2.808], [3.146, 4.662, 12.903], [12.58, 0.816, 9.11], [3.501, 1.82, 4.438], [6.079, 2.586, 2.319], [0.177, 2.633, 5.998], [1.526, 7.368, 0.673], [9.161, 8.373, 3.624], [13.744, 10.728, 9.695], [2.659, 6.348, 5.916], [5.473, 7.13, 10.623], [1.257, 7.27, 8.682], [3.482, 8.149, 11.383], [6.365, 12.689, 8.364], [4.365, 9.573, 7.358], [11.413, 12.453, 2.023], [6.496, 10.969, 4.938], [13.401, 12.504, 13.298], [4.328, 12.645, 2.573], [6.246, 3.656, 6.558], [12.354, 4.731, 8.485], [11.526, 7.747, 0.962], [0.417, 10.272, 13.659], [10.888, 9.73, 4.499], [13.356, 5.37, 3.312], [12.965, 7.381, 11.509]], "Si": [[9.982, 0.434, 1.535], [3.438, 6.89, 13.282], [4.921, 9.326, 5.149], [1.36, 5.089, 0.504], [7.018, 6.257, 0.147], [9.623, 8.685, 0.124], [13.52, 2.751, 8.259], [12.359, 9.018, 13.006], [1.802, 1.003, 5.75], [13.312, 8.501, 9.556], [6.323, 10.722, 7.211], [10.413, 0.815, 8.354], [10.191, 4.028, 8.362]]}}, "structure_relaxed_by_dft": {"cubic_cell_side_angstrom": 13.758, "positions_angstrom": {"As": [[7.755, 3.497, 0.845], [0.48, 7.36, 6.166], [3.777, 7.069, 3.542], [3.089, 2.686, 8.508], [6.967, 0.945, 3.019], [12.791, 2.575, 1.155], [2.325, 0.343, 3.045], [12.951, 10.625, 7.228], [6.208, 4.109, 9.226], [8.161, 11.662, 9.544]], "Se": [[10.022, 12.182, 8.046], [0.983, 13.044, 4.819], [8.891, 1.159, 10.271], [4.757, 2.428, 10.199], [3.41, 9.473, 3.436], [11.674, 8.658, 7.86], [2.67, 0.296, 8.114], [9.962, 1.883, 6.795], [0.892, 0.057, 11.814], [10.867, 1.711, 13.696], [0.843, 9.707, 5.712], [7.883, 13.526, 1.076], [7.359, 4.198, 5.716], [8.287, 5.699, 1.712], [8.777, 5.396, 7.15], [8.34, 9.615, 1.632], [6.725, 4.454, 12.609], [1.645, 3.963, 2.552], [3.984, 11.632, 0.736], [13.271, 4.255, 13.235], [8.398, 7.695, 12.195], [5.934, 7.434, 4.629], [10.711, 12.225, 4.463], [10.604, 10.464, 12.337], [9.798, 3.331, 10.306], [7.72, 9.564, 8.49], [2.646, 0.967, 13.071], [5.31, 7.623, 0.576], [9.166, 1.998, 3.391], [1.262, 3.251, 9.986], [4.744, 5.877, 8.476], [4.459, 13.265, 12.885], [11.666, 3.873, 2.863], [3.355, 4.475, 13.111], [12.556, 0.813, 9.246], [3.517, 1.665, 4.671], [5.781, 2.826, 2.102], [0.46, 2.738, 6.297], [1.615, 7.221, 0.721], [9.298, 8.765, 3.594], [0.304, 10.656, 9.42], [2.553, 6.274, 5.488], [5.179, 7.419, 10.193], [1.241, 7.116, 8.448], [3.122, 7.817, 11.28], [6.223, 12.712, 8.536], [4.162, 9.72, 7.157], [11.583, 13.064, 2.413], [6.644, 11.087, 5.124], [13.378, 12.565, 13.296], [4.319, 12.747, 2.773], [6.231, 2.772, 7.242], [12.168, 4.729, 8.223], [11.569, 7.865, 0.749], [0.521, 10.356, 13.286], [11.242, 9.981, 4.091], [13.594, 5.178, 3.418], [12.866, 7.451, 11.282]], "Si": [[9.887, 0.643, 1.711], [3.508, 6.746, 13.245], [5.034, 9.469, 5.044], [1.433, 4.938, 0.491], [7.152, 6.419, 13.633], [9.688, 8.838, 13.69], [13.419, 2.796, 8.441], [12.404, 9.128, 12.771], [1.869, 0.927, 6.101], [13.411, 8.486, 9.339], [6.152, 10.784, 7.342], [10.379, 0.584, 8.618], [10.123, 3.75, 8.057]]}}, "run_times": ["a learned potential's quench at 0.5 K/ps in LAMMPS, 4 melts to a run, 4 runs (400 atoms): 5,952 to 6,077 s each on 4 vCPUs (AMD EPYC).", "a learned potential's quench of 6 small cells in LAMMPS (79 atoms): 188 s on 4 vCPUs (Intel Xeon).", "r²SCAN-D3 relaxation, 6 runs (77 to 81 atoms): 189 to 646 s each on 16 vCPUs (AMD EPYC, Intel Xeon).", "r²SCAN-D3 single point, 6 runs (77 to 81 atoms): 8 to 22 s each on 16 vCPUs (AMD EPYC, Intel Xeon).", "HSE06 single point (79 atoms): 301 s on 16 vCPUs (AMD EPYC).", "HSE06 single point, 5 runs (77 to 81 atoms): 27 to 68 s each on 16 vCPUs (AMD EPYC, Intel Xeon)."]}